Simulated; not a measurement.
{"series": "Pairs of Zn on a site of Al with a defect on a site of Al in α-Al2O3, at the charge -1", "what_changes": "the partner", "about": "These values are gathered from the members' own records, and the series may have further members that aren't given here. A pair of members is compared in the methods that have both. The methods disagree on it if two put it in opposite orders, each by more than any stated margin, and it's otherwise too close to tell if one is within that margin. Signs are counted likewise. A percentage is null where the mean size is within the margin. Agreement between methods doesn't show that they're right.", "quantities": [{"quantity": "the relaxation volume with the Fermi level tied to the valence band's edge, in Å³", "methods_and_checks": ["Plane-wave PAW DFT, from supercells' stresses, with each method on its own lattice. Against measurements, and as a share of their mean size, HSE06 missed the volumes of 12 dopants in Si, Ge, GaAs and diamond by 20% on average, the pressure shifts of 16 levels in Si, Ge, GaAs and InP by 19%, and the traceless dipoles of 6 defects in Si and diamond by 26%, with every clear sign right. Most of those levels' shifts are largely the band's own. No other host was checked, and so no oxide or nitride."], "members": [{"member": "C on a site of Al", "HSE06": 5.2, "DD-r²SCAN": 4.8, "r²SCAN": 4.9}, {"member": "Ca on a site of Al", "HSE06": 17.4, "DD-r²SCAN": 17.1, "r²SCAN": 16.4}, {"member": "Hf on a site of Al", "HSE06": 17.5, "DD-r²SCAN": 17.3, "r²SCAN": 17.2}, {"member": "La on a site of Al", "HSE06": 22.9, "DD-r²SCAN": 22.8, "r²SCAN": 23.0}, {"member": "Mg on a site of Al", "HSE06": 9.1, "DD-r²SCAN": 9.7, "r²SCAN": 8.5}, {"member": "Y on a site of Al", "HSE06": 19.5, "DD-r²SCAN": 19.2, "r²SCAN": 19.3, "HSEsol": 18.5}, {"member": "Zn on a site of Al", "HSE06": 10.0, "DD-r²SCAN": 10.5, "r²SCAN": 9.3, "HSEsol": 9.1}, {"member": "Zr on a site of Al", "HSE06": 18.0, "DD-r²SCAN": 17.9, "r²SCAN": 17.9, "HSEsol": 17.2}, {"member": "a vacancy of Al", "HSE06": 9.3, "DD-r²SCAN": 9.0, "r²SCAN": 7.6}], "agreement": {"margin": 0.7, "all methods": {"on_each_member's_sign": {"agree": 9, "disagree": 0}, "on_each_pair's_order": {"agree": 31, "disagree": 0, "too_close_to_tell": 5}}, "DD-r²SCAN against HSE06": {"on_each_member's_sign": {"agree": 9, "disagree": 0}, "on_each_pair's_order": {"agree": 31, "disagree": 0, "too_close_to_tell": 5}, "mean_difference": -0.0667, "mean_absolute_difference_as_percent_of_the_mean_size": 2.2, "mean_absolute_difference_in_changes_between_members_as_percent_of_their_mean_size": 5.5}, "r²SCAN against HSE06": {"on_each_member's_sign": {"agree": 9, "disagree": 0}, "on_each_pair's_order": {"agree": 31, "disagree": 0, "too_close_to_tell": 5}, "mean_difference": -0.533, "mean_absolute_difference_as_percent_of_the_mean_size": 3.9, "mean_absolute_difference_in_changes_between_members_as_percent_of_their_mean_size": 8.8}, "HSEsol against HSE06": {"on_each_member's_sign": {"agree": 3, "disagree": 0}, "on_each_pair's_order": {"agree": 3, "disagree": 0}, "mean_difference": -0.9, "mean_absolute_difference_as_percent_of_the_mean_size": 5.7, "mean_absolute_difference_in_changes_between_members_as_percent_of_their_mean_size": 2.1}}}]}